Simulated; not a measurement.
{"formula": "Y8AgIn3", "space_group": "P6_3mc", "property": "magnetic ground state among collinear orders", "method": {"name": "r²SCAN", "program": "dft", "known_error": "On metals with no moment on V to Ni or in an f shell in our tests, it told rightly whether a magnet has a net moment or is an antiferromagnet in 4 of 7, gave moments to 7 of 18 that have no magnetic order, and made weak magnets' moments several times too large. Its competing phases and elements may have used any of our builds. Put on one zero, their energies agreed within 0.13 meV per atom in nine of ten, but about one magnetic run in fifty ended in another state."}, "notes": ["The moments are spins alone, and a site's is that within a sphere whose radius is about 0.4 of its atom's shortest bond.", "A label such as Y1 counts that element's sites, in the structure's order.", "r²SCAN can give a metal moments that are too large, or that the real one lacks, and can choose the wrong order."], "caution": "Some of these results are doubtful; see the notes after them.", "structure": {"cell": {"a": 10.662, "c": 6.889}, "sites": [["Y", "2a", 0, 0, 0], ["Y", "2b", "1/3", "2/3", 0.1297], ["Y", "6c", 0.171, 0.829, 0.7635], ["Y", "6c", 0.4769, 0.5231, 0.4793], ["Ag", "2b", "1/3", "2/3", 0.7135], ["In", "6c", 0.1656, 0.8344, 0.2431]], "relaxed_in": "r²SCAN", "starting_structure": "a guess, made by putting other elements into another crystal's structure, and relaxing or resizing it with learned potentials"}, "values": {"magnetic_order": "antiferromagnetic", "kind_of_order_is_decided_in_this_method": true, "net_moment_μB_per_formula_unit": 0.0, "site_moments_μB": {"Y1": [0.37, -0.37], "Y3": [0.1, -0.1], "Y4": [0.1, -0.1, 0.0], "In": [0.03, -0.03]}, "list_of_orders": [{"order": "the ground state's order (spins opposed in none of the Y1–Y1 pairs at 3.44 Å and 2/3 at 10.66 Å)", "energy_meV_per_magnetic_atom": -7.6}, {"order": "parallel spins", "energy_meV_per_magnetic_atom": 0}, {"order": "spins opposed in half of the Y1–Y1 pairs at 3.44 Å and 2/3 at 10.66 Å", "energy_meV_per_magnetic_atom": 10.1}, {"order": "spins opposed in half of the Y1–Y1 pairs at 3.44 Å and none at 10.66 Å (0.3 μB on Y)", "energy_meV_per_magnetic_atom": 16.0}]}, "ground_state": {"method": "r²SCAN", "program": "dft", "energy_above_hull_meV_per_atom": 0}, "notes_on_the_results": {"notes": ["By their coarse meshes of k-points, the list's energies can be several meV off.", "Spins are parallel out to 10.33 Å, and opposed in 2/3 of the Y1–Y1 pairs at 10.66 Å and in 2/3 at 11.20 Å. The spins form alternating (100) layers, 9.2 Å apart.", "This is the lowest state found from seven collinear starts. The list's distances and energies, per magnetic atom, are from rougher runs with fewer k-points, on the structure relaxed from parallel spins. With the full k-points, and relaxed only where that promised a gain, this state lies 9.1 meV per magnetic atom below parallel spins. Relaxing this order promised next to no gain, so its structure is the one to which the parallel start relaxed. The list leaves out the state without moments, which lies at +26. The atoms that count as magnetic here are 1/8 of the Y."]}}